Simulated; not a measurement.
{"formula": "Sc4B3C4", "space_group": "Cmmm", "property": "plasma frequency and Fermi velocity", "method": {"name": "r²SCAN", "program": "The DFT code and BoltzTraP2 26.3.1", "known_error": "In our tests on 28 metals, its plasma frequencies missed the measured ones by 13% in the median and were mostly too high, most of all in the magnets Fe and FeSn, at 1.7 and 2.6 times the measured."}, "notes": ["BoltzTraP2 interpolated the bands from 842 irreducible k-points. The sums over the Fermi surface are at 300 K, without spin–orbit coupling. The plasma frequency is Drude's, unscreened. All electrons are taken to have one mean free path λ, which isn't calculated. Correlations that make electrons heavier are left out."], "structure": {"cell": {"a": 3.254, "b": 22.945, "c": 3.323}, "sites": [["Sc", "4i", 0, 0.1727, 0], ["Sc", "4j", 0, 0.4271, 0.5], ["B", "2a", 0, 0, 0], ["B", "4j", 0, 0.27, 0.5], ["C", "4i", 0, 0.0635, 0], ["C", "4j", 0, 0.335, 0.5]], "relaxed_in": "r²SCAN", "starting_structure": "a guess, made by putting other elements into another crystal's structure, and relaxing or resizing it with learned potentials"}, "values": {"plasma_frequency_eV": 3.49, "rms_fermi_velocity_1e5_m_per_s": 4.44, "resistivity_times_mean_free_path_1e-16_ohm_m2": 20.7, "lowest_plasma_frequency_eV": 2.45, "highest_plasma_frequency_eV": 4.02, "resistivity_times_mean_free_path_along_best_axis_1e-16_ohm_m2": 15.8, "resistivity_times_mean_free_path_along_worst_axis_1e-16_ohm_m2": 42.0}, "ground_state": {"method": "r²SCAN", "program": "dft", "energy_above_hull_meV_per_atom": 24, "magnetic_order": "none"}, "notes_on_the_results": {"notes": ["The plasma frequency is 4.02 eV along a, 3.79 along c and 2.45 along b, with a root mean square of 3.49. On their own k-mesh, these sums have 0.27 states per eV and atom at the Fermi level.", "The resistivity times λ is 15.8 × 10⁻¹⁶ Ω m² along a, 17.3 along c and 42.0 along b, with a harmonic mean of 20.7.", "The remaining notes are on the crystal's structure and ground state.", "The crystal's relaxation began in space group P-1 with 11 atoms in the primitive cell, and ended within 0.03 Å of the higher symmetry of space group Cmmm."]}, "run_times": {"this_property": ["r²SCAN single point with band energies, 3 runs (11 atoms, 360 k-points): from 10 s (bands at 296 k-points) to 15 s (bands at 842 k-points) on 16 vCPUs (AMD EPYC), summing to 36 s.", "BoltzTraP2, band interpolation and Boltzmann transport, 2 runs (11 atoms, 6 bands): 5 s (296 irreducible k-points) and 8 s (842 irreducible k-points) on 4 vCPUs (AMD EPYC).", "Together these used 10 vCPU-minutes."]}}